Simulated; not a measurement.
{"material": "P6₃/mmc InGaO₃(0001) on Fd-3m MgAl₂O₄(111)", "family": "junctions of semiconductors and insulators", "design": {"substrate": "MgAl2O4", "film": "InGaO3", "fit": 1}, "method": "One abrupt interface between two stoichiometric slabs in vacuum, at 0 K, with the film strained to the substrate. Each crystal was relaxed beforehand in r²SCAN+rVV10 in VASP. The learned potential PET-MAD ranked its faces and endings, and with D3 chose the arrangement, and but for a ferromagnet set the film's thinning and inner displacements and each slab's far face, which DFT holds as they are. r²SCAN+rVV10 in our DFT code (PAW, 480 eV, dipole correction) relaxed up to 6 Å on each side of the interface, and the same atoms of each slab alone, for up to three pairs of endings. The values are those of the pair with the highest work of separation less what its two cuts cost in the potential. Band edges are those of the unstrained bulk crystals in HSE06, plus any spin–orbit shift from r²SCAN in VASP, lined up by the atoms' potentials in each slab's middle, and followed to the interface along any field there.", "check_against_measurements": {"summary": "The valence offsets were compared with published measurements on 103 pairs, whatever face was measured, and the conduction offsets on 40, many of them derived from measured gaps. They were 0.91 and 0.93 eV off (root mean square). Half of the valence offsets were within 0.38 eV, but 19 missed by over 1 eV, and the worst by 3.9 eV. Sorted afterwards, those with a face that is said to be made neutral by a partly filled plane, or with a warning of a field, did no better than predicting no change, and those with a gap of over 6 eV were about 1.2 eV off. The work and the dipole are unchecked. About a fifth of the library was added after this comparison: most of its magnets, ordered alloys and semimetals, every crystal of over 24 atoms, and those with Pr, Nd or a noble gas.", "properties": {"valence offset": {"bar": "missed, with a mean error in a change of 0.92 eV, against a bar of 0.35 and 1.76 for predicting no change", "least_change_taken_as_resolved": "0.95 eV"}, "conduction offset": {"bar": "missed, with a mean error in a change of 0.70 eV, against a bar of 0.35 and 1.42 for predicting no change", "least_change_taken_as_resolved": "0.95 eV"}}}, "warnings": ["InGaO₃'s bare levels, and so the dipole, are those of its partly filled plane, and may be far from a real surface's.", "Nothing tests whether the two crystals would react, or whether this interface could be grown. Other faces, endings or oxygen contents can give very different values."], "caution": "Some of these results are doubtful; see the notes after them.", "substrate": {"formula": "MgAl2O4", "space_group": "Fd-3m", "lattice_lengths_A": [8.062, 8.062, 8.062], "face": "(111)", "cells_in_the_ending": 2, "outer_planes_before_relaxing": "Al, Mg₂ at 0.6 Å, O₈ at 1.3 Å, Al₆ at 2.3 Å", "hse06_gap_eV": 7.27, "spin_orbit_coupling_included": false, "bare_ionisation_energy_eV": 5.28, "bare_electron_affinity_eV": -1.99}, "film": {"formula": "InGaO3", "space_group": "P6_3/mmc", "lattice_lengths_A": [3.322, 3.322, 12.027], "face": "(0001)", "cells_in_the_ending": 2, "outer_planes_before_relaxing": "GaO, O₂ at 2.0 Å", "hse06_gap_eV": 3.3, "spin_orbit_coupling_included": true, "bare_ionisation_energy_eV": 8.14, "bare_electron_affinity_eV": 4.84}, "fit": "6 cells of InGaO₃(0001) on 2 of MgAl₂O₄(111), with [01-10] along [1-10], in 56.3 Å² and 202 atoms; the film is strained by −0.9% and −0.9% in the plane and +0.9% along its normal", "values": {"valence_offset_eV": -1.68, "conduction_offset_eV": -5.66, "work_of_separation_J_per_m2": 2.23, "shortest_distance_across_A": 1.7, "interface_dipole_eV": 1.18, "alignment": "staggered (type II), with the lower conduction edge in InGaO₃ and the higher valence edge in MgAl₂O₄"}, "standard_errors": {}, "definitions": {"valence_offset_eV": "The film's valence edge less the substrate's.", "conduction_offset_eV": "The film's conduction edge less the substrate's.", "work_of_separation_J_per_m2": "The energy to part the interface into two relaxed slabs, with the film still strained.", "shortest_distance_across_A": "The shortest distance between an atom of the substrate and one of the film.", "interface_dipole_eV": "How far joining raises the film's levels against the substrate's, from where a common vacuum level puts them."}, "search": ["the learned potential PET-MAD, with D3's dispersion, relaxed 32 placings, and has a work of separation of 2.33 J/m² for this one", "MgAl₂O₄(111) is made neutral by a partly filled outer plane, and ends, before relaxing and in 2 cells of its face, in Al, Mg₂ at 0.6 Å, O₈ at 1.3 Å, Al₆ at 2.3 Å", "InGaO₃(0001) is made neutral by a partly filled outer plane, and ends, before relaxing and in 2 cells of its face, in GaO, O₂ at 2.0 Å"], "other_endings": [], "bonding": "shortest distance across 1.70 Å (O–Al, the film's atom first); contacts within 1.17 times their covalent radii and 0.7 Å of both atoms' shortest: O–Al 1.8 per nm² at 1.70 Å, Ga–O 5.3 per nm² at 1.98–2.03 Å, O–Mg 3.6 per nm² at 2.01–2.05 Å, Ga–Al 1.8 per nm² at 2.54 Å", "structure": {"cell_A": [[-2.85, 4.937, 0.0], [-8.551, -4.937, 0.0], [0.0, 0.0, 53.76]], "symbols": "Al Mg Mg O O O O O O O O Al Al Al Al Al Al O O O O O O O O Mg Mg Al Al Mg Mg O O O O O O O O Al Al Al Al Al Al O O O O O O O O Mg Mg Al Al Mg Mg O O O O O O O O Al Al Al Al Al Al O O O O O O O O Mg Mg Al Al Mg Mg O O O O O O O O Al Al Al Al Al Al O O O O O O O O Mg Mg Al Ga O O O In In O O Ga O Ga O O O In In O O Ga O Ga O O O In In O O O Ga Ga O O O In In O O Ga O Ga O O O In In O O Ga O Ga O O O In In O O O Ga Ga O O O In In O O Ga O Ga O O O In In O O Ga O Ga O O O In In O O O Ga", "substrate_atoms": 112, "positions_from_the_learned_potential_A": [[-5.71, 3.28, 7.43], [-8.65, 1.59, 7.81], [-2.75, 1.71, 7.88], [-7.18, -2.41, 8.51], [-4.18, -2.41, 8.23], [-8.53, -0.07, 8.51], [-4.41, 2.51, 8.22], [-9.87, -2.41, 8.55], [-2.88, -0.14, 8.21], [-2.87, 4.93, 8.54], [-5.69, 0.01, 8.54], [-4.37, -0.79, 9.51], [-4.16, 4.18, 9.54], [-5.72, 1.55, 9.52], [-9.93, -0.8, 9.41], [-7.17, -0.85, 9.38], [-8.51, -3.26, 9.41], [-2.85, -1.64, 10.3], [-8.52, -1.63, 10.49], [-6.94, 0.78, 10.65], [-7.32, -4.22, 10.64], [-5.65, -1.46, 10.65], [-1.31, 0.7, 10.64], [-4.38, 0.76, 10.59], [-2.9, 3.45, 10.64], [-8.59, 1.62, 11.22], [-2.81, 1.67, 11.27], [-8.54, -4.93, 11.82], [-5.72, -0.01, 11.84], [-5.7, 3.29, 12.33], [-8.55, -1.65, 12.38], [-4.43, -0.73, 13.06], [-1.27, -0.73, 13.06], [-5.7, 1.47, 13.06], [-10.13, -0.73, 13.06], [-6.97, -0.73, 13.06], [-8.55, -3.47, 13.06], [-5.7, -3.29, 13.18], [-2.85, 1.65, 13.18], [-1.43, 0.82, 14.16], [-7.13, -4.11, 14.16], [-2.85, 3.29, 14.16], [-7.13, 0.82, 14.16], [-4.28, 0.82, 14.16], [-5.7, -1.65, 14.16], [-0.0, -0.0, 15.14], [-5.7, -0.0, 15.14], [-4.12, 2.38, 15.26], [-4.43, -2.56, 15.26], [-2.85, 0.18, 15.26], [-6.97, -2.56, 15.26], [-1.58, 2.38, 15.26], [-8.55, 0.18, 15.26], [-2.85, -1.65, 15.91], [-8.55, -1.65, 15.91], [-5.7, -3.29, 16.49], [-2.85, 1.65, 16.49], [-0.0, -0.0, 17.07], [-5.7, -0.0, 17.07], [-1.58, 0.91, 17.71], [-6.97, -4.03, 17.71], [-2.85, 3.11, 17.71], [-7.28, 0.91, 17.71], [-4.12, 0.91, 17.71], [-5.7, -1.82, 17.71], [-2.85, -1.65, 17.84], [-8.55, -1.65, 17.84], [-7.13, -2.47, 18.82], [-4.28, -2.47, 18.82], [-8.55, 0.0, 18.82], [-4.28, 2.47, 18.82], [-1.43, 2.47, 18.82], [-2.85, -0.0, 18.82], [-5.7, -3.29, 19.79], [-2.85, 1.65, 19.79], [-9.82, -0.91, 19.92], [-1.58, -0.91, 19.92], [-8.55, -3.11, 19.92], [-4.12, -0.91, 19.92], [-7.28, -0.91, 19.92], [-5.7, 1.82, 19.92], [-2.86, 4.93, 20.55], [-5.69, 0.0, 20.62], [-5.69, 3.29, 21.16], [-8.56, -1.63, 21.15], [-8.56, 1.59, 21.75], [-2.85, 1.65, 21.76], [-7.27, -2.39, 22.33], [-7.0, 2.53, 22.35], [-8.55, -0.22, 22.46], [-4.46, 2.52, 22.34], [-9.79, -2.39, 22.3], [-2.87, -0.19, 22.35], [-11.36, -0.06, 22.45], [-5.73, -0.0, 22.57], [-4.23, -0.87, 23.46], [-4.26, 4.07, 23.59], [-5.7, 1.68, 23.49], [-10.04, -0.89, 23.58], [-7.16, -0.9, 23.49], [-8.56, -3.38, 23.29], [-5.72, 3.27, 24.43], [-8.56, -1.79, 24.53], [-7.01, 0.68, 24.7], [-7.29, -4.15, 24.53], [-5.69, -1.54, 24.55], [-1.27, 0.81, 24.41], [-4.42, 0.72, 24.63], [-2.87, 3.31, 24.45], [-8.6, 1.61, 25.32], [-2.81, 1.61, 25.22], [-5.67, -0.09, 25.59], [-5.22, 2.23, 45.61], [-6.6, 1.34, 46.33], [-5.48, -0.59, 43.77], [-5.43, 2.61, 43.84], [-3.58, -0.6, 42.8], [-6.39, 0.98, 42.63], [-7.36, -0.63, 41.61], [-4.5, -2.29, 41.69], [-7.36, -0.64, 39.69], [-3.56, -0.64, 39.69], [-4.51, -2.28, 39.69], [-6.41, 1.01, 39.69], [-7.36, -0.64, 37.72], [-4.51, -2.28, 37.72], [-3.56, -0.64, 36.65], [-6.41, 1.01, 36.65], [-5.46, -0.64, 35.59], [-5.46, 2.66, 35.59], [-5.46, -0.64, 33.62], [-3.56, -0.64, 33.62], [-5.46, 2.65, 33.62], [-6.41, 1.01, 33.62], [-5.44, -0.55, 31.59], [-5.53, 2.6, 31.47], [-3.6, -0.64, 30.5], [-6.46, 1.0, 30.33], [-7.26, -0.81, 29.46], [-4.78, -2.27, 29.37], [-5.56, -0.31, 27.25], [-6.25, -1.73, 28.1], [-8.07, 0.59, 45.61], [-9.45, -0.3, 46.33], [-8.33, -2.24, 43.77], [-8.28, 0.96, 43.84], [-6.43, -2.24, 42.8], [-9.24, -0.67, 42.63], [-1.66, 2.66, 41.61], [-7.35, -3.94, 41.69], [-1.66, 2.65, 39.69], [-6.41, -2.28, 39.69], [-7.36, -3.93, 39.69], [-9.26, -0.64, 39.69], [-1.66, 2.65, 37.72], [-7.36, -3.93, 37.72], [-6.41, -2.28, 36.65], [-9.26, -0.64, 36.65], [-8.31, -2.28, 35.59], [-8.31, 1.01, 35.59], [-8.31, -2.28, 33.62], [-6.41, -2.28, 33.62], [-8.31, 1.01, 33.62], [-9.26, -0.64, 33.62], [-8.37, -2.17, 31.7], [-8.2, 0.93, 31.65], [-6.42, -2.34, 30.9], [-9.26, -0.63, 30.42], [-1.69, 2.56, 29.56], [-7.36, -3.86, 29.7], [-6.97, -2.9, 26.87], [-8.55, -3.29, 25.85], [-2.37, 3.88, 45.61], [-3.75, 2.99, 46.33], [-2.63, 1.06, 43.77], [-2.58, 4.25, 43.84], [-0.73, 1.05, 42.8], [-3.54, 2.62, 42.63], [-4.51, 1.01, 41.61], [-1.65, -0.65, 41.69], [-4.51, 1.01, 39.69], [-0.71, 1.01, 39.69], [-1.66, -0.64, 39.69], [-3.56, 2.65, 39.69], [-4.51, 1.01, 37.72], [-1.66, -0.64, 37.72], [-0.71, 1.01, 36.65], [-3.56, 2.66, 36.65], [-2.61, 1.01, 35.59], [-2.61, 4.3, 35.59], [-2.61, 1.01, 33.62], [-0.71, 1.01, 33.62], [-2.61, 4.3, 33.62], [-3.56, 2.65, 33.62], [-2.63, 0.97, 31.7], [-2.6, 4.25, 31.67], [-0.65, 1.02, 30.79], [-3.56, 2.67, 30.67], [-4.06, 1.12, 29.27], [-1.71, -0.39, 29.43], [-1.64, 1.51, 26.83], [-2.3, 1.14, 28.44]], "relaxed_positions_A": [[-5.71, 3.28, 7.43], [-8.65, 1.59, 7.81], [-2.75, 1.71, 7.88], [-7.18, -2.41, 8.51], [-4.18, -2.41, 8.23], [-8.53, -0.07, 8.51], [-4.41, 2.51, 8.22], [-9.87, -2.41, 8.55], [-2.88, -0.14, 8.21], [-2.87, 4.93, 8.54], [-5.69, 0.01, 8.54], [-4.37, -0.79, 9.51], [-4.16, 4.18, 9.54], [-5.72, 1.55, 9.52], [-9.93, -0.8, 9.41], [-7.17, -0.85, 9.38], [-8.51, -3.26, 9.41], [-2.85, -1.64, 10.3], [-8.52, -1.63, 10.49], [-6.94, 0.78, 10.65], [-7.32, -4.22, 10.64], [-5.65, -1.46, 10.65], [-1.31, 0.7, 10.64], [-4.38, 0.76, 10.59], [-2.9, 3.45, 10.64], [-8.59, 1.62, 11.22], [-2.81, 1.67, 11.27], [-8.54, -4.93, 11.82], [-5.72, -0.01, 11.84], [-5.7, 3.29, 12.33], [-8.55, -1.65, 12.38], [-4.43, -0.73, 13.06], [-1.27, -0.73, 13.06], [-5.7, 1.47, 13.06], [-10.13, -0.73, 13.06], [-6.97, -0.73, 13.06], [-8.55, -3.47, 13.06], [-5.7, -3.29, 13.18], [-2.85, 1.65, 13.18], [-1.43, 0.82, 14.16], [-7.13, -4.11, 14.16], [-2.85, 3.29, 14.16], [-7.13, 0.82, 14.16], [-4.28, 0.82, 14.16], [-5.7, -1.65, 14.16], [0.0, 0.0, 15.14], [-5.7, 0.0, 15.14], [-4.12, 2.38, 15.26], [-4.43, -2.56, 15.26], [-2.85, 0.18, 15.26], [-6.97, -2.56, 15.26], [-1.58, 2.38, 15.26], [-8.55, 0.18, 15.26], [-2.85, -1.65, 15.91], [-8.55, -1.65, 15.91], [-5.7, -3.29, 16.49], [-2.85, 1.65, 16.49], [0.0, 0.0, 17.07], [-5.7, 0.0, 17.07], [-1.58, 0.91, 17.71], [-6.97, -4.03, 17.71], [-2.85, 3.11, 17.71], [-7.28, 0.91, 17.71], [-4.12, 0.91, 17.71], [-5.7, -1.82, 17.71], [-2.85, -1.65, 17.84], [-8.55, -1.65, 17.84], [-7.13, -2.47, 18.82], [-4.28, -2.47, 18.82], [-8.55, 0.0, 18.82], [-4.28, 2.47, 18.82], [-1.43, 2.47, 18.82], [-2.85, 0.0, 18.82], [-5.7, -3.29, 19.79], [-2.85, 1.65, 19.79], [-9.82, -0.91, 19.92], [-1.58, -0.91, 19.92], [-8.55, -3.11, 19.92], [-4.12, -0.91, 19.92], [-7.28, -0.91, 19.92], [-5.7, 1.82, 19.92], [-2.86, 4.93, 20.53], [-5.69, 0.0, 20.6], [-5.69, 3.29, 21.14], [-8.56, -1.63, 21.13], [-8.55, 1.59, 21.73], [-2.85, 1.65, 21.74], [-7.27, -2.38, 22.34], [-7.0, 2.53, 22.37], [-8.55, -0.21, 22.47], [-4.46, 2.52, 22.35], [-9.79, -2.39, 22.31], [-2.86, -0.18, 22.37], [-11.37, -0.06, 22.45], [-5.72, -0.0, 22.58], [-4.22, -0.86, 23.46], [-4.26, 4.07, 23.58], [-5.7, 1.69, 23.48], [-10.03, -0.89, 23.57], [-7.15, -0.89, 23.49], [-8.56, -3.37, 23.27], [-5.72, 3.27, 24.45], [-8.55, -1.79, 24.54], [-7.01, 0.69, 24.71], [-7.29, -4.15, 24.54], [-5.69, -1.53, 24.58], [-1.26, 0.82, 24.43], [-4.42, 0.73, 24.65], [-2.87, 3.34, 24.46], [-8.6, 1.61, 25.3], [-2.81, 1.63, 25.21], [-5.67, -0.06, 25.6], [-5.22, 2.22, 45.61], [-6.6, 1.33, 46.32], [-5.48, -0.6, 43.76], [-5.43, 2.59, 43.84], [-3.58, -0.61, 42.8], [-6.39, 0.96, 42.63], [-7.36, -0.65, 41.61], [-4.5, -2.31, 41.69], [-7.36, -0.65, 39.68], [-3.56, -0.65, 39.68], [-4.51, -2.3, 39.68], [-6.41, 0.99, 39.68], [-7.36, -0.65, 37.72], [-4.51, -2.3, 37.72], [-3.56, -0.65, 36.65], [-6.41, 0.99, 36.65], [-5.46, -0.65, 35.58], [-5.46, 2.64, 35.58], [-5.46, -0.65, 33.61], [-3.56, -0.65, 33.61], [-5.46, 2.64, 33.61], [-6.41, 0.99, 33.61], [-5.45, -0.56, 31.61], [-5.53, 2.59, 31.51], [-3.61, -0.66, 30.5], [-6.44, 0.99, 30.29], [-7.27, -0.82, 29.46], [-4.76, -2.27, 29.38], [-5.57, -0.27, 27.28], [-6.26, -1.72, 28.06], [-8.07, 0.57, 45.61], [-9.45, -0.32, 46.32], [-8.34, -2.25, 43.76], [-8.28, 0.95, 43.84], [-6.43, -2.26, 42.8], [-9.24, -0.68, 42.63], [-1.66, 2.64, 41.61], [-7.35, -3.95, 41.69], [-1.66, 2.64, 39.68], [-6.41, -2.3, 39.68], [-7.36, -3.94, 39.68], [-9.26, -0.65, 39.68], [-1.66, 2.64, 37.72], [-7.36, -3.94, 37.72], [-6.41, -2.3, 36.65], [-9.26, -0.65, 36.65], [-8.31, -2.3, 35.58], [-8.31, 1.0, 35.58], [-8.31, -2.3, 33.61], [-6.41, -2.3, 33.61], [-8.31, 0.99, 33.61], [-9.26, -0.65, 33.61], [-8.37, -2.2, 31.71], [-8.19, 0.92, 31.65], [-6.41, -2.36, 30.87], [-9.25, -0.65, 30.41], [-1.71, 2.54, 29.57], [-7.36, -3.89, 29.71], [-6.98, -2.92, 26.89], [-8.55, -3.31, 25.81], [-2.37, 3.87, 45.61], [-3.75, 2.97, 46.32], [-2.63, 1.04, 43.76], [-2.58, 4.24, 43.84], [-0.73, 1.03, 42.8], [-3.54, 2.61, 42.63], [-4.51, 1.0, 41.61], [-1.65, -0.66, 41.69], [-4.51, 0.99, 39.68], [-0.71, 0.99, 39.68], [-1.66, -0.65, 39.68], [-3.56, 2.64, 39.68], [-4.51, 0.99, 37.72], [-1.66, -0.65, 37.72], [-0.71, 0.99, 36.65], [-3.56, 2.64, 36.65], [-2.61, 1.0, 35.58], [-2.61, 4.29, 35.58], [-2.61, 0.99, 33.61], [-0.71, 0.99, 33.61], [-2.61, 4.28, 33.61], [-3.56, 2.64, 33.61], [-2.63, 0.96, 31.71], [-2.6, 4.24, 31.68], [-0.65, 1.0, 30.77], [-3.57, 2.67, 30.68], [-4.11, 1.11, 29.31], [-1.74, -0.4, 29.43], [-1.66, 1.53, 26.85], [-2.33, 1.12, 28.42]], "largest_force_eV_per_A": 0.054}, "notes_on_the_results": {"known_limit": "The crystals have begun to react or mix, which the values include, where atoms have lost at least half of their shortest bonds to their own crystal and are bonded to the other: 1 O of InGaO₃ (from Ga to Al). Our DFT code often warns that a k-mesh, which is shifted off Γ, lacks the crystal's symmetry. For 107 bulk crystals with that warning, the HSE06 gaps were within 0.1 eV of VASP's. Its effect on the slabs is untested.", "warnings": ["The slab of MgAl₂O₄ carries a field, by which its levels are put 0.22 eV lower at the interface than in its middle. The values are less sure for that.", "Alone, the slab of MgAl₂O₄ has states deep in its gap, as a face that isn't fully reconstructed does. Its bare levels, the dipole and the work may therefore be far from a real surface's.", "The interface has rearranged, moving an atom of Ga in InGaO₃ by 2.2 Å. The work includes that, and another search could end elsewhere."]}, "run_times": ["structure search with the learned potential PET-MAD and D3 (202 atoms): 506 s on 16 vCPUs (AMD EPYC).", "r²SCAN+rVV10 potentials and edges of a bulk crystal in our DFT code, 2 runs (10 to 14 atoms): 4 to 6 s each on 16 vCPUs (AMD EPYC).", "HSE06 band edges of a bulk crystal in our DFT code, 2 runs (10 to 14 atoms): 8 to 11 s each on 16 vCPUs (AMD EPYC, Intel Xeon).", "r²SCAN+rVV10 relaxation of a slab in our DFT code, 3 runs (90 to 202 atoms): 64 to 386 s each on 16 vCPUs (AMD EPYC).", "r²SCAN+rVV10 single point of a slab in our DFT code, 3 runs (90 to 202 atoms): 26 to 116 s each on 16 vCPUs (AMD EPYC)."]}